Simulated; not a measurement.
{"material": "Fm-3m Ir(100) on Pnma Sb₂Se₃(100)", "family": "metals on semiconductors and insulators", "design": {"substrate": "Sb2Se3", "film": "Ir", "fit": 1}, "method": "One abrupt interface between two stoichiometric slabs in vacuum, at 0 K, with the film strained to the substrate. Each crystal was relaxed beforehand in r²SCAN+rVV10 in VASP. The learned potential PET-MAD ranked its faces and endings, and with D3 chose the arrangement, and but for a ferromagnet set the film's thinning and inner displacements and each slab's far face, which DFT holds as they are. r²SCAN+rVV10 in our DFT code (PAW, 480 eV, dipole correction) relaxed up to 6 Å on each side of the interface, and the same atoms of each slab alone, for up to three pairs of endings. The values are those of the pair with the highest work of separation less what its two cuts cost in the potential. Band edges are those of the unstrained bulk crystals in HSE06, plus any spin–orbit shift from r²SCAN in VASP, lined up by the atoms' potentials in each slab's middle, and followed to the interface along any field there.", "check_against_measurements": {"summary": "The barriers were compared with published measurements on 249 pairs, whatever face was measured and with a pair's two barriers related by its measured gap, and were 0.45 eV off for electrons and 0.53 for holes (root mean square), with the largest misses on wide gaps. Their differences between two substrates under one metal beat predicting none, though for electrons only narrowly without the gaps of over 5 eV, but those between two metals on one substrate didn't: they were 0.44 eV off against 0.38, though 70% of those measured at 0.2 eV or more had the right sign. The works were compared with those of 62 pairs, mostly from liquid drops on ceramics or glass and then raised by 28% (the median by which the solid metals' calculated surface energies exceed their liquids' measured surface tensions), and were 0.76 J/m² too high on average, most of all on nitrides, SiC and diamond, and their differences were worse than predicting none (1.04 against 0.54 J/m²). The dipole is unchecked. Where two metals' barriers were calculated to differ by 0.65 eV or more, the measured difference was typically a third of that, so a ranking of metals is the calculation's, and may not hold in real contacts. The 25 electron barriers that were calculated at 0.6 eV or less, with 1.5 eV or more for holes, were 0.5 eV too low on average. About a fifth of the library was added after this comparison: most of its magnets, ordered alloys and semimetals, every crystal of over 24 atoms, and those with Pr, Nd or a noble gas. Eleven electron barriers with those metals, seven of them Cr's, were then 0.77 eV off, or 0.43 without Cr on BN, which was 2.2 eV too low. Three more were stopped unfinished.", "properties": {"electron barrier": {"bar": "missed, with an error in a change of substrate of 0.63 eV, against a bar of 0.40 and 1.31 for predicting no change", "least_change_taken_as_resolved": "0.65 eV"}, "hole barrier": {"bar": "missed, with an error in a change of substrate of 0.80 eV, against a bar of 0.40 and 1.71 for predicting no change", "least_change_taken_as_resolved": "0.8 eV"}}, "failed": {"a barrier's change between two metals on one substrate": "an error of 0.44 eV, against a bar of 0.40 and 0.38 for predicting no change", "work of separation": "an error in a change of 1.04 J/m², against a bar of 0.45 and 0.54 for predicting no change"}}, "known_limit": "Against measurements of liquid metals on crystals with a gap, this method's works of separation did worse than predicting no change. They are those of ideal, clean faces, and can be many times the measured ones, above all on diamond, SiC and nitrides.", "warnings": ["Nothing tests whether the two crystals would react, or whether this interface could be grown. Other faces, endings or oxygen contents can give very different values."], "caution": "Some of these results are doubtful; see the notes after them.", "substrate": {"formula": "Sb2Se3", "space_group": "Pnma", "lattice_lengths_A": [11.993, 3.991, 11.636], "face": "(100)", "cells_in_the_ending": 1, "outer_planes_before_relaxing": "Se, SbSe at 0.9 Å, SbSe at 2.0 Å, SbSe at 3.0 Å", "hse06_gap_eV": 1.34, "spin_orbit_coupling_included": true, "bare_ionisation_energy_eV": 5.47, "bare_electron_affinity_eV": 4.13}, "film": {"formula": "Ir", "space_group": "Fm-3m", "lattice_lengths_A": [3.833, 3.833, 3.833], "face": "(100)", "cells_in_the_ending": 1, "outer_planes_before_relaxing": "Ir, Ir at 1.9 Å", "bare_work_function_eV": 5.71}, "fit": "6 cells of Ir(100) on 1 of Sb₂Se₃(100), with [001] along [010], in 46.4 Å² and 82 atoms; the film is strained by +4.2% and +1.2% in the plane and −1.8% along its normal", "values": {"electron_barrier_eV": 1.06, "hole_barrier_eV": 0.28, "work_of_separation_J_per_m2": 2.69, "shortest_distance_across_A": 2.37, "interface_dipole_eV": 0.51}, "standard_errors": {}, "definitions": {"electron_barrier_eV": "The substrate's conduction edge less the Fermi level.", "hole_barrier_eV": "The Fermi level less the substrate's valence edge.", "work_of_separation_J_per_m2": "The energy to part the interface into two relaxed slabs, with the film still strained.", "shortest_distance_across_A": "The shortest distance between an atom of the substrate and one of the film.", "interface_dipole_eV": "How far joining raises the film's levels against the substrate's, from where a common vacuum level puts them."}, "search": ["the learned potential PET-MAD, with D3's dispersion, relaxed 32 placings, and has a work of separation of 2.48 J/m² for this one", "Sb₂Se₃ ends, before relaxing and in one cell of its face, in Se, SbSe at 0.9 Å, SbSe at 2.0 Å, SbSe at 3.0 Å"], "other_endings": [], "bonding": "shortest distance across 2.37 Å (Ir–Se, the film's atom first); contacts within 1.17 times their covalent radii and 0.7 Å of both atoms' shortest: Ir–Se 12.9 per nm² at 2.37–2.56 Å, Ir–Sb 10.8 per nm² at 2.55–2.82 Å", "structure": {"cell_A": [[3.991, 0.0, 0.0], [0.0, 11.636, 0.0], [0.0, 0.0, 50.4]], "symbols": "Se Sb Se Se Sb Sb Se Se Sb Se Se Sb Se Se Sb Sb Se Se Sb Se Se Sb Se Se Sb Sb Se Se Sb Se Se Sb Se Se Sb Sb Se Se Sb Se Ir Ir Ir Ir Ir Ir Ir Ir Ir Ir Ir Ir Ir Ir Ir Ir Ir Ir Ir Ir Ir Ir Ir Ir Ir Ir Ir Ir Ir Ir Ir Ir Ir Ir Ir Ir Ir Ir Ir Ir Ir Ir", "substrate_atoms": 40, "positions_from_the_learned_potential_A": [[0.99, 2.22, 7.06], [2.99, 0.53, 7.93], [2.99, 5.28, 7.87], [1.0, 10.08, 9.05], [0.99, 4.04, 9.12], [2.99, 7.88, 10.03], [2.99, 1.49, 10.31], [0.99, 6.42, 11.14], [0.99, 11.21, 11.38], [2.99, 9.39, 12.21], [1.0, 3.57, 13.16], [2.99, 5.38, 13.94], [2.99, 0.63, 14.15], [1.0, 7.3, 15.04], [1.0, 2.0, 15.32], [2.99, 9.64, 16.04], [2.99, 4.33, 16.32], [1.0, 11.0, 17.21], [1.0, 6.26, 17.42], [2.99, 8.07, 18.2], [1.0, 2.25, 19.16], [2.99, 0.44, 19.94], [2.99, 5.18, 20.15], [1.0, 10.15, 21.04], [1.0, 3.82, 21.32], [2.99, 7.81, 22.04], [2.99, 1.49, 22.32], [1.0, 6.45, 23.21], [1.0, 11.2, 23.42], [2.99, 9.39, 24.2], [1.16, 3.95, 25.22], [3.12, 5.69, 26.42], [3.19, 0.58, 26.04], [1.16, 7.09, 27.95], [1.19, 2.05, 27.0], [2.4, 11.15, 29.9], [3.15, 3.97, 28.39], [0.09, 1.58, 30.22], [1.19, 5.38, 30.06], [3.19, 8.15, 30.54], [3.14, 2.28, 43.34], [1.14, 2.28, 41.58], [3.14, 2.28, 39.68], [1.14, 2.28, 37.78], [3.12, 2.29, 35.93], [1.14, 2.24, 34.05], [3.11, 2.33, 32.26], [3.14, 6.16, 43.34], [1.14, 6.16, 41.58], [3.14, 6.16, 39.68], [1.14, 6.16, 37.78], [3.14, 6.17, 35.9], [1.14, 6.18, 34.02], [3.15, 6.11, 31.9], [1.15, 4.22, 43.34], [3.14, 4.22, 41.58], [1.14, 4.22, 39.68], [3.14, 4.22, 37.78], [1.14, 4.23, 35.89], [3.14, 4.25, 34.02], [1.15, 4.18, 32.29], [3.14, 10.03, 43.34], [1.14, 10.03, 41.58], [3.14, 10.04, 39.68], [1.14, 10.04, 37.78], [3.15, 10.02, 35.86], [1.14, 10.04, 34.0], [3.15, 10.05, 32.15], [1.15, 8.1, 43.34], [3.14, 8.1, 41.58], [1.14, 8.1, 39.68], [3.14, 8.1, 37.78], [1.15, 8.09, 35.9], [3.15, 8.06, 33.99], [1.16, 8.1, 32.11], [1.15, 0.34, 43.34], [3.14, 0.34, 41.58], [1.14, 0.34, 39.68], [3.14, 0.34, 37.78], [1.12, 0.32, 35.9], [3.11, 0.34, 34.02], [1.18, 0.33, 32.08]], "relaxed_positions_A": [[0.99, 2.22, 7.06], [2.99, 0.53, 7.93], [2.99, 5.28, 7.87], [1.0, 10.08, 9.05], [0.99, 4.04, 9.12], [2.99, 7.88, 10.03], [2.99, 1.49, 10.31], [0.99, 6.42, 11.14], [0.99, 11.21, 11.38], [2.99, 9.39, 12.21], [1.0, 3.57, 13.16], [2.99, 5.38, 13.94], [2.99, 0.63, 14.15], [1.0, 7.3, 15.04], [1.0, 2.0, 15.32], [2.99, 9.64, 16.04], [2.99, 4.33, 16.32], [1.0, 11.0, 17.21], [1.0, 6.26, 17.42], [2.99, 8.07, 18.2], [1.0, 2.25, 19.16], [2.99, 0.44, 19.94], [2.99, 5.18, 20.15], [1.0, 10.15, 21.04], [1.0, 3.82, 21.32], [2.99, 7.81, 22.04], [2.99, 1.49, 22.32], [1.0, 6.45, 23.21], [1.0, 11.2, 23.42], [2.99, 9.39, 24.2], [1.16, 3.91, 25.25], [3.19, 5.68, 26.4], [3.18, 0.57, 26.05], [1.15, 7.11, 27.94], [1.19, 2.03, 27.04], [2.53, 11.25, 29.9], [3.14, 4.02, 28.42], [0.16, 1.68, 30.26], [1.16, 5.44, 30.06], [3.16, 8.18, 30.57], [3.12, 2.29, 43.32], [1.12, 2.29, 41.55], [3.12, 2.29, 39.65], [1.12, 2.29, 37.76], [3.1, 2.31, 35.91], [1.12, 2.25, 34.04], [3.05, 2.37, 32.25], [3.12, 6.17, 43.32], [1.12, 6.17, 41.55], [3.12, 6.17, 39.65], [1.12, 6.17, 37.76], [3.11, 6.18, 35.88], [1.11, 6.17, 34.01], [3.14, 6.13, 31.9], [1.12, 4.23, 43.32], [3.12, 4.23, 41.55], [1.12, 4.23, 39.65], [3.12, 4.23, 37.76], [1.12, 4.23, 35.88], [3.13, 4.28, 34.0], [1.13, 4.17, 32.27], [3.12, 10.05, 43.32], [1.12, 10.05, 41.55], [3.12, 10.05, 39.65], [1.12, 10.05, 37.76], [3.13, 10.03, 35.85], [1.13, 10.07, 33.99], [3.14, 10.06, 32.16], [1.12, 8.11, 43.32], [3.12, 8.11, 41.55], [1.12, 8.11, 39.65], [3.12, 8.11, 37.76], [1.12, 8.11, 35.88], [3.12, 8.08, 33.99], [1.13, 8.1, 32.14], [1.12, 0.35, 43.32], [3.12, 0.35, 41.55], [1.12, 0.35, 39.65], [3.12, 0.35, 37.76], [1.11, 0.33, 35.88], [3.1, 0.36, 34.01], [1.22, 0.32, 32.06]], "largest_force_eV_per_A": 0.029}, "notes_on_the_results": {"warnings": ["The interface has rearranged, moving an atom of Se in Sb₂Se₃ by 2.7 Å. The work includes that, and another search could end elsewhere."]}, "run_times": ["structure search with the learned potential PET-MAD and D3 (82 atoms): 137 s on 16 vCPUs (AMD EPYC).", "r²SCAN+rVV10 potentials and edges of a bulk crystal in our DFT code (20 atoms): 27 s on 16 vCPUs (AMD EPYC).", "HSE06 band edges of a bulk crystal in our DFT code (20 atoms): 43 s on 16 vCPUs (AMD EPYC).", "r²SCAN+rVV10 relaxation of a slab in our DFT code, 3 runs (40 to 82 atoms): 43 to 179 s each on 16 vCPUs (AMD EPYC, Intel Xeon).", "r²SCAN+rVV10 single point of a slab in our DFT code, 3 runs (40 to 82 atoms): 49 to 329 s each on 16 vCPUs (AMD EPYC, Intel Xeon)."]}